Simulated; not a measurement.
{"formula": "Ca5Rh2Bi", "space_group": "I4/mcm", "property": "plasma frequency and Fermi velocity", "method": {"name": "r²SCAN", "program": "The DFT code and BoltzTraP2 26.3.1", "known_error": "In our tests on 28 metals, its plasma frequencies missed the measured ones by 13% in the median and were mostly too high, most of all in the magnets Fe and FeSn, at 1.7 and 2.6 times the measured."}, "notes": ["BoltzTraP2 interpolated the bands from 301 irreducible k-points. The sums over the Fermi surface are at 300 K, without spin–orbit coupling. The plasma frequency is Drude's, unscreened. All electrons are taken to have one mean free path λ, which isn't calculated. Correlations that make electrons heavier are left out.", "These are the figures of the magnetic order that is given, and can change much with that order."], "caution": "The crystal's structure or ground state is in some doubt; see the notes after the results.", "values": {"plasma_frequency_eV": 2.26, "rms_fermi_velocity_1e5_m_per_s": 3.38, "resistivity_times_mean_free_path_1e-16_ohm_m2": 35.1, "lowest_plasma_frequency_eV": 1.98, "highest_plasma_frequency_eV": 2.39, "resistivity_times_mean_free_path_along_best_axis_1e-16_ohm_m2": 31.4, "resistivity_times_mean_free_path_along_worst_axis_1e-16_ohm_m2": 45.8, "spin_polarisation_of_current_percent": -3}, "structure": {"cell": {"a": 7.746, "c": 14.713}, "sites": [["Ca", "4c", 0, 0, 0], ["Ca", "16l", 0.1713, 0.6713, 0.1293], ["Rh", "8h", 0.3796, 0.8796, 0], ["Bi", "4a", 0, 0, 0.25]], "relaxed_in": "r²SCAN", "starting_structure": "a guess, made by putting other elements into another crystal's structure, and relaxing or resizing it with learned potentials"}, "ground_state": {"method": "r²SCAN", "program": "dft", "energy_above_hull_meV_per_atom": 0, "magnetic_order": "ferromagnetic", "kind_of_order_is_decided_in_this_method": false}, "notes_on_the_results": {"notes": ["The plasma frequency is 2.39 eV in the ab plane and 1.98 along c, with a root mean square of 2.26.", "The resistivity times λ is 31.4 × 10⁻¹⁶ Ω m² in the ab plane and 45.8 along c, with a harmonic mean of 35.1.", "The mean plasma frequency is 1.57 eV for the majority spin and 1.62 eV for the minority spin, which add in squares. In these sums the two spins have 0.25 and 0.22 states per eV and atom, with root-mean-square velocities of 3.23 and 3.53 × 10⁵ m/s. With one relaxation time, the current's spin polarisation is 3%, in favour of the minority spin.", "The remaining notes are on the crystal's structure and ground state.", "The magnetic order is undecided, since no order with opposed spins was tried. DFT often gives a metal weak moments that the real one lacks, so this one's may not be real."]}, "run_times": {"this_property": ["r²SCAN single point with band energies, 7 runs (16 atoms, 200 k-points, spin-polarised): from 34 s (bands at 27 k-points) to 2.3 min (bands at 320 k-points) on 16 vCPUs (AMD EPYC), summing to 9.9 min.", "BoltzTraP2, band interpolation and Boltzmann transport, 4 runs (16 atoms): from 3 s (12 bands, 27 irreducible k-points) to 4 s (13 bands, 301 irreducible k-points) on 4 vCPUs (AMD EPYC), summing to 13 s.", "Together these used 2.6 vCPU-hours."]}}